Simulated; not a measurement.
{"formula": "Ba2SiP2", "space_group": "P2_1/c", "property": "effective masses", "method": {"name": "r²SCAN+rVV10 without spin–orbit coupling or phonons, as the bare bands' conductivity masses, averaged over each edge's carriers at 300 K", "program": "The DFT code and BoltzTraP2 26.3.1", "known_error": "In our tests against HSE06 with spin–orbit coupling, r²SCAN's mean masses were 8% off for the electrons of 12 semiconductors and 13% off for the holes of nine, which were mostly too light."}, "notes": ["A carrier's mass is the harmonic mean over directions.", "The distance to the next band is the least at one k-point, among the states within 0.1 eV of the edge.", "Coordinates of k are in the reciprocal axes of the conventional cell."], "caution": "The crystal's structure or ground state is in some doubt; see the notes after the results.", "values": {"electron_mass_mₑ": 0.47, "electron_masses_by_direction_mₑ": {"normal to the ab plane": 0.32, "along b": 0.53, "along a": 0.75}, "electron_density_of_states_mass_mₑ": 0.77, "effective_density_of_conduction_states_at_300_K_per_cm3": 1.7e+19, "conduction_bottom_at": "near k = (0.17, 0, −0.36)", "distance_to_the_next_conduction_band_eV": 0.3, "hole_mass_mₑ": 0.77, "hole_masses_by_direction_mₑ": {"at 3° from the normal to the bc plane": 0.58, "at 3° from c": 0.79, "along b": 1.1}, "hole_density_of_states_mass_mₑ": 0.72, "effective_density_of_valence_states_at_300_K_per_cm3": 1.5e+19, "valence_top_at": "Γ", "distance_to_the_next_valence_band_eV": 0.29}, "structure": {"cell": {"a": 8.529, "b": 9.501, "c": 7.42, "beta": 106.34}, "sites": [["Ba", "4e", 0.0087, 0.1464, 0.265], ["Ba", "4e", 0.4846, 0.6637, 0.1008], ["Si", "4e", 0.3619, 0.0127, 0.9641], ["P", "4e", 0.2418, 0.5917, 0.6557], ["P", "4e", 0.2467, 0.0941, 0.6794]], "relaxed_in": "r²SCAN+rVV10", "starting_structure": "a guess, made by putting other elements into another crystal's structure, and relaxing or resizing it with learned potentials"}, "ground_state": {"method": "r²SCAN+rVV10", "program": "dft", "energy_above_hull_meV_per_atom": 0, "magnetic_order": "none"}, "notes_on_the_results": {"notes": ["The remaining notes are on the crystal's structure and ground state.", "At its size, the gap in r²SCAN+rVV10 is typically 20 to 40% too narrow, by our tests, and can be under half the real one."]}, "run_times": {"this_property": ["r²SCAN+rVV10 single point with band energies, 7 runs (20 atoms, 40 k-points): from 8 s (bands at 1 k-point) to 49 s (bands at 320 k-points) on 16 vCPUs (AMD EPYC), summing to 3.5 min.", "BoltzTraP2, band interpolation and Boltzmann transport (20 atoms, 4 bands, 715 irreducible k-points): 16 s on 4 vCPUs (AMD EPYC).", "Together these used 57 vCPU-minutes."]}}